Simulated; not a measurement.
{"material": "C2/m CoGe(110) on I4₁/amd ZrSiO₄(110)", "family": "metals on semiconductors and insulators", "design": {"substrate": "ZrSiO4", "film": "CoGe", "fit": 1}, "method": "One abrupt interface between two stoichiometric slabs in vacuum, at 0 K, with the film strained to the substrate. Indices are on the axes of each space group's standard setting. Each crystal was relaxed beforehand in r²SCAN+rVV10 in VASP. The learned potential PET-MAD ranked its faces and endings, and with D3 chose the arrangement, and but for magnetic metals and some other magnets set the film's thinning and inner displacements and each slab's far face, which DFT holds as they are. r²SCAN+rVV10 in our DFT code (PAW, 480 eV, dipole correction) relaxed up to 6 Å on each side of the interface, and the same atoms of each slab alone, for up to three pairs of endings. The values are those of the pair with the highest work of separation less the cost of its two cuts, which is the potential's less what the bare slabs gain in DFT. Band edges are those of the unstrained bulk crystals in HSE06, plus any spin–orbit shift from r²SCAN in VASP, lined up by the atoms' potentials in each slab's middle, and followed to the interface along any field there.", "check_against_measurements": {"summary": "The barriers were compared with published measurements on 249 pairs, whatever face was measured and with a pair's two barriers related by its measured gap, and were 0.45 eV off for electrons and 0.53 for holes (root mean square), with the largest misses on wide gaps. Their differences between two substrates under one metal beat predicting none, though for electrons only narrowly without the gaps of over 5 eV, but those between two metals on one substrate didn't: they were 0.44 eV off against 0.38, though 70% of those measured at 0.2 eV or more had the right sign. The works were compared with those of 62 pairs, mostly from liquid drops on ceramics or glass and then raised by 28% (the median by which the solid metals' calculated surface energies exceed their liquids' measured surface tensions), and were 0.76 J/m² too high on average, most of all on nitrides, SiC and diamond, and their differences were worse than predicting none (1.04 against 0.54 J/m²). The dipole is unchecked. Where two metals' barriers were calculated to differ by 0.65 eV or more, the measured difference was typically a third of that, so a ranking of metals is the calculation's, and may not hold in real contacts. The 25 electron barriers that were calculated at 0.6 eV or less, with 1.5 eV or more for holes, were 0.5 eV too low on average. About a fifth of the library was added after this comparison: most of its magnets, ordered alloys and semimetals, every crystal of over 24 atoms, and those with Pr, Nd or a noble gas. Eleven electron barriers with those metals, seven of them Cr's, were then 0.77 eV off, or 0.43 without Cr on BN, which was 2.2 eV too low. Three more were stopped unfinished.", "properties": {"electron barrier": {"bar": "missed, with an error in a change of substrate of 0.63 eV, against a bar of 0.40 and 1.31 for predicting no change", "least_change_taken_as_resolved": "0.65 eV"}, "hole barrier": {"bar": "missed, with an error in a change of substrate of 0.80 eV, against a bar of 0.40 and 1.71 for predicting no change", "least_change_taken_as_resolved": "0.8 eV"}}, "failed": {"a barrier's change between two metals on one substrate": "an error of 0.44 eV, against a bar of 0.40 and 0.38 for predicting no change", "work of separation": "an error in a change of 1.04 J/m², against a bar of 0.45 and 0.54 for predicting no change"}}, "known_limit": "Against measurements of liquid metals on crystals with a gap, this method's works of separation did worse than predicting no change. They are those of ideal, clean faces, and can be many times the measured ones, above all on diamond, SiC and nitrides.", "warnings": ["Nothing tests whether the two crystals would react, or whether this interface could be grown. Other faces, endings or oxygen contents can give very different values."], "substrate": {"formula": "ZrSiO4", "space_group": "I4_1/amd", "lattice_lengths_A": [6.605, 6.605, 5.99], "face": "(110)", "cells_in_the_ending": 1, "outer_planes_before_relaxing": "O₂, ZrSi at 0.9 Å, O₂ at 1.7 Å, O₂ at 2.3 Å", "hse06_gap_eV": 6.49, "r2scan_rvv10_gap_without_spin_orbit_coupling_eV": 5.27, "spin_orbit_coupling_included": true, "bare_ionisation_energy_eV": 9.27, "bare_electron_affinity_eV": 2.78}, "film": {"formula": "CoGe", "space_group": "C2/m", "lattice_lengths_A": [11.555, 3.704, 4.861], "face": "(110)", "cells_in_the_ending": 1, "outer_planes_before_relaxing": "CoGe, Co₂ at 0.7 Å, CoGe at 1.4 Å, Ge at 2.2 Å", "note": "The lattice lengths are the unstrained crystal's, and the bare levels the strained film's.", "bare_work_function_eV": 4.91}, "fit": "3 cells of CoGe(110) on 3 of ZrSiO₄(110), with [1-10] along [001], in 83.9 Å² and 240 atoms; the film is strained by +0.6% and −4.5% in the plane and +1.9% along its normal", "values": {"electron_barrier_eV": 1.92, "hole_barrier_eV": 4.57, "work_of_separation_J_per_m2": 0.77, "shortest_distance_across_A": 1.91, "interface_dipole_eV": 0.21}, "standard_errors": {}, "definitions": {"electron_barrier_eV": "The substrate's conduction edge less the Fermi level.", "hole_barrier_eV": "The Fermi level less the substrate's valence edge.", "work_of_separation_J_per_m2": "The energy to part the interface into two relaxed slabs, with the film still strained.", "shortest_distance_across_A": "The shortest distance between an atom of the substrate and one of the film.", "interface_dipole_eV": "How far joining raises the film's levels against the substrate's, from where a common vacuum level puts them."}, "search": ["the learned potential PET-MAD, with D3's dispersion, relaxed 48 placings of 3 pairs of endings, and has a work of separation of 0.89 J/m² for this one", "ZrSiO₄ ends, before relaxing and in one cell of its face, in O₂, ZrSi at 0.9 Å, O₂ at 1.7 Å, O₂ at 2.3 Å", "CoGe ends, before relaxing and in one cell of its face, in CoGe, Co₂ at 0.7 Å, CoGe at 1.4 Å, Ge at 2.2 Å"], "other_endings": ["in the same DFT with CoGe ending in Ge, CoGe at 0.8 Å, Co₂ at 1.5 Å, CoGe at 2.2 Å, which ranks 0.06 J/m² behind: electron barrier 1.86 eV, hole barrier 4.63 eV, dipole +0.32 eV and work of separation 0.70 J/m² (its joined cell's furthest atom, of Ge, moved 0.54 Å)", "in the same DFT with CoGe ending in Ge, Ge at 0.5 Å, CoGe at 1.3 Å, Co₂ at 2.0 Å, which ranks 0.32 J/m² behind: electron barrier 1.98 eV, hole barrier 4.51 eV, dipole +0.19 eV and work of separation 0.45 J/m² (its joined cell's furthest atom, of Ge, moved 0.81 Å)"], "bonding": "shortest distance across 1.91 Å (Co–O, the film's atom first); contacts within 1.17 times their covalent radii and 0.7 Å of both atoms' shortest: Co–O 6.0 per nm² at 1.91–2.13 Å, Ge–O 1.2 per nm² at 1.99 Å, Co–Zr 2.4 per nm² at 2.65–3.11 Å, Co–Si 1.2 per nm² at 2.70 Å, Ge–Zr 1.2 per nm² at 3.20 Å", "structure": {"cell_A": [[3.233, 5.042, 0.0], [-13.412, 5.042, 0.0], [0.0, 0.0, 48.0]], "symbols": "O O Zr Si O O O O Zr Si O O O O Zr Si O O O O Zr Si O O O O Zr Si O O O O Zr Si O O O O Zr Si O O O O Zr Si O O O O Zr Si O O O O Zr Si O O O O Zr Si O O O O Zr Si O O O O Zr Si O O O O Zr Si O O O O Zr Si O O O O Zr Si O O O O Zr Si O O O O Zr Si O O O O Zr Si O O O O Zr Si O O O O Zr Si O O O O Zr Si O O O O Zr Si O O O O Zr Si O O Ge Ge Co Ge Co Co Ge Co Ge Ge Co Ge Co Co Ge Co Ge Ge Co Ge Co Co Ge Co Ge Ge Co Ge Co Co Ge Co Ge Ge Co Ge Co Co Ge Co Ge Ge Co Ge Co Co Ge Co Ge Ge Co Ge Co Co Ge Co Ge Ge Co Ge Co Co Ge Co Ge Ge Co Ge Co Co Ge Co Ge Ge Co Ge Co Co Ge Co Ge Ge Co Ge Co Co Ge Co Ge Ge Co Ge Co Co Ge Co", "substrate_atoms": 144, "positions_from_the_learned_potential_A": [[-3.67, 6.14, 7.46], [-8.81, 8.98, 7.44], [-10.64, 5.04, 8.49], [-9.02, 7.56, 8.25], [-4.83, 7.28, 9.19], [-7.68, 7.86, 9.2], [-6.54, 5.46, 9.89], [-9.19, 4.63, 9.9], [-6.25, 7.56, 10.72], [-0.0, 0.0, 10.75], [-8.0, 6.4, 11.61], [-7.72, 3.68, 11.6], [-7.27, 8.72, 12.2], [-5.23, 6.41, 12.2], [-9.02, 7.56, 13.07], [-10.64, 5.04, 13.07], [-11.94, 4.6, 13.93], [-3.79, 5.48, 13.93], [-4.94, 8.0, 14.54], [-7.55, 7.12, 14.54], [-13.41, 5.04, 15.4], [-6.25, 7.56, 15.4], [-9.63, 3.89, 16.26], [-6.1, 6.2, 16.26], [-3.33, 6.2, 16.88], [-9.17, 8.93, 16.88], [-5.09, 5.04, 17.74], [-9.02, 7.56, 17.74], [-4.78, 7.12, 18.6], [-7.72, 8.0, 18.6], [-6.56, 5.48, 19.21], [-9.17, 4.6, 19.21], [-6.25, 7.56, 20.07], [-13.41, 5.04, 20.07], [-8.0, 6.39, 20.97], [-7.73, 3.67, 20.93], [-7.25, 8.71, 21.58], [-5.24, 6.4, 21.55], [-9.02, 7.56, 22.41], [-10.62, 5.04, 22.42], [-11.92, 4.62, 23.3], [-3.79, 5.48, 23.26], [-4.91, 8.0, 23.86], [-7.58, 7.19, 23.95], [-7.83, 5.04, 24.7], [-6.2, 7.55, 24.76], [-9.39, 3.82, 25.72], [-6.03, 6.06, 25.38], [-9.22, 6.14, 7.46], [-0.95, 3.94, 7.44], [0.46, 5.04, 8.49], [-1.16, 2.52, 8.25], [-10.37, 7.28, 9.19], [0.18, 2.82, 9.2], [-12.09, 5.46, 9.89], [1.9, 4.63, 9.9], [1.62, 2.52, 10.72], [-2.32, 5.04, 10.75], [-0.14, 1.36, 11.61], [-10.04, 8.72, 11.6], [0.6, 3.68, 12.2], [-10.78, 6.41, 12.2], [-1.16, 2.52, 13.07], [0.46, 5.04, 13.07], [-0.85, 4.6, 13.93], [-9.33, 5.48, 13.93], [-10.49, 8.0, 14.54], [0.31, 2.08, 14.54], [-2.32, 5.04, 15.4], [1.62, 2.52, 15.4], [1.47, 3.89, 16.26], [-11.65, 6.2, 16.26], [-8.88, 6.2, 16.88], [-1.3, 3.89, 16.88], [-10.64, 5.04, 17.74], [-1.16, 2.52, 17.74], [-10.33, 7.12, 18.6], [0.15, 2.96, 18.6], [-12.11, 5.48, 19.21], [1.93, 4.6, 19.21], [1.62, 2.52, 20.07], [-2.32, 5.04, 20.07], [-0.14, 1.36, 20.97], [-10.04, 8.73, 20.96], [0.59, 3.68, 21.62], [-10.77, 6.4, 21.56], [-1.14, 2.52, 22.44], [0.46, 5.05, 22.49], [-0.84, 4.6, 23.39], [-9.34, 5.49, 23.32], [-10.46, 7.94, 23.9], [0.31, 2.14, 23.98], [-13.34, 5.04, 24.73], [-11.75, 7.55, 24.83], [1.73, 3.89, 25.69], [-11.75, 6.18, 25.72], [-1.35, 1.09, 7.46], [-6.5, 3.94, 7.44], [-5.09, 5.04, 8.49], [-3.47, 7.56, 8.25], [-2.51, 2.24, 9.19], [-5.36, 2.82, 9.2], [-0.99, 5.46, 9.89], [-3.65, 4.63, 9.9], [-3.93, 2.52, 10.72], [-7.87, 5.04, 10.75], [-2.45, 6.4, 11.61], [-2.18, 3.68, 11.6], [-4.95, 3.68, 12.2], [-2.91, 1.36, 12.2], [-3.47, 7.56, 13.07], [-5.09, 5.04, 13.07], [-6.39, 4.6, 13.93], [1.76, 5.48, 13.93], [-2.63, 2.96, 14.54], [-5.24, 2.08, 14.54], [-7.86, 5.04, 15.4], [-3.93, 2.52, 15.4], [-4.08, 3.89, 16.26], [-0.55, 6.2, 16.26], [-1.01, 1.15, 16.88], [-6.85, 3.89, 16.88], [0.46, 5.04, 17.74], [-6.71, 2.52, 17.74], [-2.46, 2.08, 18.6], [-5.4, 2.96, 18.6], [-1.01, 5.48, 19.21], [-3.62, 4.6, 19.21], [-3.93, 2.52, 20.07], [-7.86, 5.04, 20.07], [-2.46, 6.41, 20.93], [-2.17, 3.69, 20.98], [-4.94, 3.67, 21.55], [-2.93, 1.38, 21.64], [-3.49, 7.56, 22.34], [-5.1, 5.03, 22.4], [-6.42, 4.59, 23.23], [1.75, 5.5, 23.36], [-2.61, 2.96, 24.01], [-5.26, 2.01, 23.78], [-2.39, 5.06, 24.72], [-4.03, 2.54, 24.69], [-4.36, 4.0, 25.32], [-0.81, 6.3, 25.68], [-9.49, 6.42, 40.56], [-8.96, 3.72, 40.05], [-7.96, 7.85, 39.31], [-6.36, 6.06, 39.19], [-6.91, 3.82, 38.51], [-8.57, 5.5, 38.52], [-10.74, 4.88, 37.86], [-5.93, 8.11, 37.73], [-8.47, 7.3, 37.02], [-7.91, 4.57, 36.46], [-7.24, 8.78, 35.64], [-5.64, 6.97, 35.59], [-6.1, 4.68, 34.94], [-7.8, 6.36, 34.94], [-9.97, 5.74, 34.26], [-8.37, 3.94, 34.21], [-7.73, 8.15, 33.4], [-7.12, 5.41, 32.88], [-9.68, 4.59, 32.08], [-4.84, 7.84, 32.0], [-5.33, 5.55, 31.35], [-7.02, 7.22, 31.39], [-9.17, 6.61, 30.68], [-7.59, 4.81, 30.65], [-10.08, 3.93, 29.81], [-6.34, 6.36, 29.3], [-8.85, 5.47, 28.5], [-7.31, 3.66, 28.06], [-11.2, 4.68, 27.93], [-6.26, 8.13, 27.68], [-8.51, 7.46, 27.16], [-6.81, 5.75, 27.09], [-6.1, 3.06, 40.56], [-2.34, 5.4, 40.05], [-4.57, 4.49, 39.31], [-2.97, 2.7, 39.19], [-0.28, 5.5, 38.51], [-5.17, 2.14, 38.52], [-4.12, 6.56, 37.86], [-2.53, 4.75, 37.73], [-5.08, 3.94, 37.02], [-1.28, 6.25, 36.46], [-3.85, 5.42, 35.64], [-2.24, 3.61, 35.59], [-2.71, 1.32, 34.94], [-4.41, 3.0, 34.94], [-3.34, 7.42, 34.26], [-1.75, 5.62, 34.21], [-4.34, 4.79, 33.4], [-3.73, 2.04, 32.88], [-3.06, 6.28, 32.11], [-1.48, 4.46, 32.04], [-1.92, 2.17, 31.39], [-3.65, 3.86, 31.37], [-5.8, 3.29, 30.56], [-1.0, 6.48, 30.62], [-3.49, 5.7, 29.87], [-2.86, 2.95, 29.41], [-5.53, 2.14, 28.43], [-0.67, 5.3, 28.48], [-4.5, 6.38, 27.9], [-2.76, 4.71, 27.87], [-4.88, 4.18, 27.21], [-3.33, 2.21, 27.29], [0.53, 4.74, 40.56], [1.06, 2.04, 40.05], [-1.18, 1.13, 39.31], [-9.75, 9.42, 39.19], [-10.3, 7.18, 38.51], [1.45, 3.82, 38.52], [-0.72, 3.2, 37.86], [0.86, 1.39, 37.73], [1.54, 5.62, 37.02], [-11.3, 7.93, 36.46], [-0.46, 2.05, 35.64], [-12.26, 5.29, 35.59], [-9.5, 8.04, 34.94], [2.22, 4.68, 34.94], [0.05, 4.06, 34.26], [-11.76, 7.3, 34.21], [-0.95, 1.43, 33.4], [-10.51, 8.77, 32.88], [0.34, 2.92, 32.09], [-11.48, 6.13, 32.04], [-8.71, 8.89, 31.36], [-0.23, 0.48, 31.36], [0.82, 4.93, 30.72], [-10.98, 8.12, 30.64], [-0.04, 2.22, 29.82], [-9.71, 9.67, 29.33], [1.15, 3.82, 28.58], [-10.71, 6.95, 28.47], [-1.08, 3.04, 27.95], [0.66, 1.4, 27.46], [-1.52, 0.83, 27.41], [-10.28, 8.99, 27.16]], "relaxed_positions_A": [[-3.67, 6.14, 7.46], [-8.81, 8.98, 7.44], [-10.64, 5.04, 8.49], [-9.02, 7.56, 8.25], [-4.83, 7.28, 9.19], [-7.68, 7.86, 9.2], [-6.54, 5.46, 9.89], [-9.19, 4.63, 9.9], [-6.25, 7.56, 10.72], [-0.0, 0.0, 10.75], [-8.0, 6.4, 11.61], [-7.72, 3.68, 11.6], [-7.27, 8.72, 12.2], [-5.23, 6.41, 12.2], [-9.02, 7.56, 13.07], [-10.64, 5.04, 13.07], [-11.94, 4.6, 13.93], [-3.79, 5.48, 13.93], [-4.94, 8.0, 14.54], [-7.55, 7.12, 14.54], [-13.41, 5.04, 15.4], [-6.25, 7.56, 15.4], [-9.63, 3.89, 16.26], [-6.1, 6.2, 16.26], [-3.33, 6.2, 16.88], [-9.17, 8.93, 16.88], [-5.09, 5.04, 17.74], [-9.02, 7.56, 17.74], [-4.78, 7.12, 18.6], [-7.72, 8.0, 18.6], [-6.56, 5.48, 19.21], [-9.17, 4.6, 19.21], [-6.25, 7.56, 20.07], [-13.41, 5.04, 20.07], [-8.01, 6.4, 20.95], [-7.72, 3.66, 20.9], [-7.24, 8.72, 21.55], [-5.25, 6.4, 21.53], [-9.02, 7.57, 22.41], [-10.62, 5.05, 22.41], [-11.92, 4.61, 23.27], [-3.79, 5.48, 23.24], [-4.92, 7.99, 23.84], [-7.58, 7.2, 23.93], [-7.83, 5.03, 24.68], [-6.21, 7.55, 24.76], [-9.38, 3.81, 25.72], [-6.06, 6.05, 25.37], [-9.22, 6.14, 7.46], [-0.95, 3.94, 7.44], [0.46, 5.04, 8.49], [-1.16, 2.52, 8.25], [-10.37, 7.28, 9.19], [0.18, 2.82, 9.2], [-12.09, 5.46, 9.89], [1.9, 4.63, 9.9], [1.62, 2.52, 10.72], [-2.32, 5.04, 10.75], [-0.14, 1.36, 11.61], [-10.04, 8.72, 11.6], [0.6, 3.68, 12.2], [-10.78, 6.41, 12.2], [-1.16, 2.52, 13.07], [0.46, 5.04, 13.07], [-0.85, 4.6, 13.93], [-9.33, 5.48, 13.93], [-10.49, 8.0, 14.54], [0.31, 2.08, 14.54], [-2.32, 5.04, 15.4], [1.62, 2.52, 15.4], [1.47, 3.89, 16.26], [-11.65, 6.2, 16.26], [-8.88, 6.2, 16.88], [-1.3, 3.89, 16.88], [-10.64, 5.04, 17.74], [-1.16, 2.52, 17.74], [-10.33, 7.12, 18.6], [0.15, 2.96, 18.6], [-12.11, 5.48, 19.21], [1.93, 4.6, 19.21], [1.62, 2.52, 20.07], [-2.32, 5.04, 20.07], [-0.15, 1.37, 20.95], [-10.03, 8.72, 20.94], [0.6, 3.69, 21.59], [-10.77, 6.4, 21.53], [-1.15, 2.52, 22.45], [0.45, 5.05, 22.47], [-0.84, 4.59, 23.36], [-9.34, 5.49, 23.3], [-10.46, 7.94, 23.86], [0.31, 2.15, 23.96], [-13.34, 5.05, 24.73], [-11.75, 7.57, 24.81], [1.73, 3.92, 25.66], [-11.74, 6.2, 25.71], [-1.35, 1.09, 7.46], [-6.5, 3.94, 7.44], [-5.09, 5.04, 8.49], [-3.47, 7.56, 8.25], [-2.51, 2.24, 9.19], [-5.36, 2.82, 9.2], [-0.99, 5.46, 9.89], [-3.65, 4.63, 9.9], [-3.93, 2.52, 10.72], [-7.87, 5.04, 10.75], [-2.45, 6.4, 11.61], [-2.18, 3.68, 11.6], [-4.95, 3.68, 12.2], [-2.91, 1.36, 12.2], [-3.47, 7.56, 13.07], [-5.09, 5.04, 13.07], [-6.39, 4.6, 13.93], [1.76, 5.48, 13.93], [-2.63, 2.96, 14.54], [-5.24, 2.08, 14.54], [-7.86, 5.04, 15.4], [-3.93, 2.52, 15.4], [-4.08, 3.89, 16.26], [-0.55, 6.2, 16.26], [-1.01, 1.15, 16.88], [-6.85, 3.89, 16.88], [0.46, 5.04, 17.74], [-6.71, 2.52, 17.74], [-2.46, 2.08, 18.6], [-5.4, 2.96, 18.6], [-1.01, 5.48, 19.21], [-3.62, 4.6, 19.21], [-3.93, 2.52, 20.07], [-7.86, 5.04, 20.07], [-2.47, 6.42, 20.91], [-2.16, 3.68, 20.95], [-4.93, 3.67, 21.53], [-2.94, 1.37, 21.6], [-3.5, 7.55, 22.35], [-5.1, 5.03, 22.39], [-6.42, 4.57, 23.2], [1.76, 5.51, 23.32], [-2.62, 2.96, 23.96], [-5.27, 2.01, 23.78], [-2.39, 5.06, 24.74], [-4.03, 2.54, 24.68], [-4.35, 4.0, 25.32], [-0.81, 6.29, 25.66], [-9.48, 6.44, 40.58], [-8.95, 3.74, 40.07], [-7.95, 7.87, 39.33], [-6.35, 6.08, 39.21], [-6.9, 3.84, 38.53], [-8.56, 5.52, 38.54], [-10.73, 4.9, 37.88], [-5.92, 8.13, 37.75], [-8.46, 7.32, 37.03], [-7.9, 4.59, 36.47], [-7.23, 8.8, 35.66], [-5.62, 6.99, 35.6], [-6.09, 4.7, 34.96], [-7.79, 6.38, 34.96], [-9.96, 5.76, 34.28], [-8.36, 3.96, 34.23], [-7.72, 8.17, 33.42], [-7.11, 5.42, 32.9], [-9.68, 4.59, 32.09], [-4.83, 7.85, 32.03], [-5.32, 5.57, 31.34], [-7.02, 7.22, 31.39], [-9.17, 6.61, 30.71], [-7.58, 4.83, 30.66], [-10.1, 3.96, 29.82], [-6.33, 6.36, 29.29], [-8.82, 5.48, 28.52], [-7.32, 3.62, 28.08], [-11.23, 4.71, 27.94], [-6.3, 8.14, 27.73], [-8.5, 7.45, 27.15], [-6.82, 5.72, 27.09], [-6.09, 3.08, 40.58], [-2.33, 5.42, 40.07], [-4.56, 4.5, 39.33], [-2.96, 2.72, 39.21], [-0.27, 5.52, 38.53], [-5.16, 2.16, 38.54], [-4.11, 6.58, 37.88], [-2.52, 4.77, 37.75], [-5.07, 3.96, 37.03], [-1.27, 6.27, 36.47], [-3.84, 5.43, 35.66], [-2.23, 3.62, 35.6], [-2.7, 1.34, 34.96], [-4.4, 3.02, 34.96], [-3.33, 7.44, 34.28], [-1.74, 5.64, 34.23], [-4.33, 4.81, 33.42], [-3.72, 2.06, 32.9], [-3.05, 6.3, 32.11], [-1.47, 4.48, 32.06], [-1.91, 2.19, 31.39], [-3.64, 3.87, 31.37], [-5.79, 3.3, 30.57], [-0.98, 6.5, 30.64], [-3.45, 5.7, 29.85], [-2.89, 2.96, 29.39], [-5.51, 2.15, 28.44], [-0.66, 5.31, 28.49], [-4.51, 6.36, 27.89], [-2.75, 4.71, 27.82], [-4.88, 4.16, 27.23], [-3.29, 2.22, 27.26], [0.54, 4.76, 40.58], [1.07, 2.06, 40.07], [-1.17, 1.14, 39.33], [-9.74, 9.44, 39.21], [-10.29, 7.2, 38.53], [1.46, 3.84, 38.54], [-0.71, 3.22, 37.88], [0.87, 1.41, 37.75], [1.55, 5.64, 37.03], [-11.29, 7.95, 36.47], [-0.45, 2.07, 35.66], [-12.25, 5.31, 35.6], [-9.48, 8.06, 34.96], [2.23, 4.7, 34.96], [0.06, 4.08, 34.28], [-11.75, 7.32, 34.23], [-0.94, 1.45, 33.42], [-10.5, 8.78, 32.9], [0.34, 2.93, 32.1], [-11.48, 6.14, 32.08], [-8.71, 8.9, 31.37], [-0.23, 0.5, 31.37], [0.82, 4.95, 30.75], [-10.98, 8.11, 30.68], [-0.0, 2.24, 29.83], [-9.78, 9.67, 29.32], [1.21, 3.87, 28.62], [-10.71, 6.96, 28.5], [-1.06, 3.04, 27.95], [0.67, 1.46, 27.39], [-1.51, 0.83, 27.39], [-10.23, 8.99, 27.13]], "largest_force_eV_per_A": 0.051}, "run_times": ["structure search with the learned potential PET-MAD and D3 (240 atoms): 676 s on 16 vCPUs (Intel Xeon).", "r²SCAN+rVV10 potentials and edges of a bulk crystal in our DFT code (12 atoms): 5 s on 16 vCPUs (AMD EPYC).", "HSE06 band edges of a bulk crystal in our DFT code (12 atoms): 9 s on 16 vCPUs (AMD EPYC).", "r²SCAN+rVV10 relaxation of a slab in our DFT code, 7 runs (96 to 240 atoms): 91 to 2,753 s each on 16 vCPUs (AMD EPYC, Intel Xeon).", "r²SCAN+rVV10 single point of a slab in our DFT code, 3 runs (240 atoms): 235 to 298 s each on 60 vCPUs (AMD EPYC).", "r²SCAN+rVV10 single point of a slab in our DFT code, 4 runs (96 to 144 atoms): 61 to 253 s each on 16 vCPUs (AMD EPYC, Intel Xeon)."]}